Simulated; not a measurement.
{"series": "The (110) films of W (bcc), with N on the upper face", "what_changes": "the thickness", "about": "These values are gathered from the members' own records, and the series may have further members that aren't given here. A pair of members is compared in the methods that have both. The methods disagree on it if two put it in opposite orders, each by more than any stated margin, and it's otherwise too close to tell if one is within that margin. Signs are counted likewise. A percentage is null where the mean size is within the margin. Agreement between methods doesn't show that they're right.", "quantities": [{"quantity": "the ballistic conductance per area along [1-1-1], in 1/(fΩ m²)", "methods_and_checks": ["Plane-wave DFT in VASP, for perfect, free-standing cuts through the crystal, relaxed in r²SCAN, and scaled to each other method's lattice. The cover has one atom in every 2 repeats of the bare film, or 7.0 per nm². It's perfectly ordered, so it changes the bands but scatters nothing. Its atoms lie 3.2 Å apart, in rows that are 4.5 Å apart and run at 55° to [1-1-1] and 0° to [001]. PBEsol+SOC has spin–orbit coupling. Sizes are nominal. The ballistic conductance counts the open channels at 300 K, and isn't a resistivity. It hasn't been checked against measurements."], "members": [{"member": "0.67 nm, of W6N", "r²SCAN": 0.912, "PBEsol": 0.955, "RPBE": 0.912, "PBEsol+SOC": 0.874}, {"member": "1.12 nm, of W10N", "r²SCAN": 0.811, "PBEsol": 0.862, "RPBE": 0.809, "PBEsol+SOC": 0.8}], "agreement": {"margin": 0.03, "all methods": {"on_each_member's_sign": {"agree": 2, "disagree": 0}, "on_each_pair's_order": {"agree": 1, "disagree": 0}}, "PBEsol against r²SCAN": {"on_each_member's_sign": {"agree": 2, "disagree": 0}, "on_each_pair's_order": {"agree": 1, "disagree": 0}, "mean_difference": 0.047, "mean_absolute_difference_as_percent_of_the_mean_size": 5.5, "mean_absolute_difference_in_changes_between_members_as_percent_of_their_mean_size": 7.9}, "RPBE against r²SCAN": {"on_each_member's_sign": {"agree": 2, "disagree": 0}, "on_each_pair's_order": {"agree": 1, "disagree": 0}, "mean_difference": -0.001, "mean_absolute_difference_as_percent_of_the_mean_size": 0.1, "mean_absolute_difference_in_changes_between_members_as_percent_of_their_mean_size": 2.0}, "PBEsol+SOC against r²SCAN": {"on_each_member's_sign": {"agree": 2, "disagree": 0}, "on_each_pair's_order": {"agree": 1, "disagree": 0}, "mean_difference": -0.0245, "mean_absolute_difference_as_percent_of_the_mean_size": 2.8, "mean_absolute_difference_in_changes_between_members_as_percent_of_their_mean_size": 26.7}}}, {"quantity": "the ballistic conductance per area along [001], in 1/(fΩ m²)", "methods_and_checks": ["Plane-wave DFT in VASP, for perfect, free-standing cuts through the crystal, relaxed in r²SCAN, and scaled to each other method's lattice. The cover has one atom in every 2 repeats of the bare film, or 7.0 per nm². It's perfectly ordered, so it changes the bands but scatters nothing. Its atoms lie 3.2 Å apart, in rows that are 4.5 Å apart and run at 55° to [1-1-1] and 0° to [001]. PBEsol+SOC has spin–orbit coupling. Sizes are nominal. The ballistic conductance counts the open channels at 300 K, and isn't a resistivity. It hasn't been checked against measurements."], "members": [{"member": "0.67 nm, of W6N", "r²SCAN": 0.952, "PBEsol": 0.973, "RPBE": 0.948, "PBEsol+SOC": 0.909}, {"member": "1.12 nm, of W10N", "r²SCAN": 0.852, "PBEsol": 0.876, "RPBE": 0.832, "PBEsol+SOC": 0.787}], "agreement": {"margin": 0.03, "all methods": {"on_each_member's_sign": {"agree": 2, "disagree": 0}, "on_each_pair's_order": {"agree": 1, "disagree": 0}}, "PBEsol against r²SCAN": {"on_each_member's_sign": {"agree": 2, "disagree": 0}, "on_each_pair's_order": {"agree": 1, "disagree": 0}, "mean_difference": 0.0225, "mean_absolute_difference_as_percent_of_the_mean_size": 2.5, "mean_absolute_difference_in_changes_between_members_as_percent_of_their_mean_size": 3.0}, "RPBE against r²SCAN": {"on_each_member's_sign": {"agree": 2, "disagree": 0}, "on_each_pair's_order": {"agree": 1, "disagree": 0}, "mean_difference": -0.012, "mean_absolute_difference_as_percent_of_the_mean_size": 1.3, "mean_absolute_difference_in_changes_between_members_as_percent_of_their_mean_size": 16.0}, "PBEsol+SOC against r²SCAN": {"on_each_member's_sign": {"agree": 2, "disagree": 0}, "on_each_pair's_order": {"agree": 1, "disagree": 0}, "mean_difference": -0.054, "mean_absolute_difference_as_percent_of_the_mean_size": 6.0, "mean_absolute_difference_in_changes_between_members_as_percent_of_their_mean_size": 22.0}}}, {"quantity": "the adsorption energy over half a molecule, in eV", "methods_and_checks": ["Plane-wave DFT in VASP, for perfect, free-standing cuts through the crystal, relaxed in r²SCAN, and scaled to each other method's lattice. The cover has one atom in every 2 repeats of the bare film, or 7.0 per nm². It's perfectly ordered, so it changes the bands but scatters nothing. Its atoms lie 3.2 Å apart, in rows that are 4.5 Å apart and run at 55° to [1-1-1] and 0° to [001]. PBEsol+SOC has spin–orbit coupling. Sizes are nominal. The ballistic conductance counts the open channels at 300 K, and isn't a resistivity. It hasn't been checked against measurements."], "members": [{"member": "0.67 nm, of W6N", "r²SCAN": -1.81, "PBEsol": -1.9, "RPBE": -1.39}, {"member": "1.12 nm, of W10N", "r²SCAN": -1.77, "PBEsol": -1.86, "RPBE": -1.36}], "agreement": {"margin": 0.03, "all methods": {"on_each_member's_sign": {"agree": 2, "disagree": 0}, "on_each_pair's_order": {"agree": 0, "disagree": 0, "too_close_to_tell": 1}}, "PBEsol against r²SCAN": {"on_each_member's_sign": {"agree": 2, "disagree": 0}, "on_each_pair's_order": {"agree": 1, "disagree": 0}, "mean_difference": -0.09, "mean_absolute_difference_as_percent_of_the_mean_size": 5.0, "mean_absolute_difference_in_changes_between_members_as_percent_of_their_mean_size": 0.0}, "RPBE against r²SCAN": {"on_each_member's_sign": {"agree": 2, "disagree": 0}, "on_each_pair's_order": {"agree": 0, "disagree": 0, "too_close_to_tell": 1}, "mean_difference": 0.415, "mean_absolute_difference_as_percent_of_the_mean_size": 23.2, "mean_absolute_difference_in_changes_between_members_as_percent_of_their_mean_size": 25.0}}}]}